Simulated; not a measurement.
{"series": "Local modes of P_Ga in zinc-blende GaP, by charge", "what_changes": "the charge", "about": "These values are gathered from the members' own records, and the series may have further members that aren't given here. A pair of members is compared in the methods that have both. The methods disagree on it if two put it in opposite orders, each by more than any stated margin, and it's otherwise too close to tell if one is within that margin. Signs are counted likewise. A percentage is null where the mean size is within the margin. Agreement between methods doesn't show that they're right.", "quantities": [{"quantity": "the harmonic wavenumber of the highest local vibrational mode of the defect's light atoms and their neighbours, in cm⁻¹", "methods_and_checks": ["Plane-wave PAW DFT in VASP, by finite displacements, in cells of 64 to 224 sites. Each method relaxes the defect itself, on one fixed lattice. A mode counts as local only outside the host's phonon bands, so a defect with none may still vibrate faster than one whose mode lies in a gap between them. Another method's value is for the mode that is highest in r²SCAN, though it may not be that method's own highest. It's r²SCAN's value times their ratio, which may be from a smaller cell or fewer k-points. A small v is a vacancy. For modes of heavier atoms, r²SCAN passed a check against 45 measured lines in semiconductors, with none in an oxide. It found no mode for one. Its harmonic values of the rest were 2.0% off on average and 9% at worst, and its changes between defects in one host were 8% off, with the right sign in 269 of the 270 that were over 3%. HSE06 was about 2% off, and PBEsol and RPBE 3 to 4% too low."], "members": [{"member": "0", "note": "In r²SCAN it lies 13% above the host's phonon bands. The light atom with the largest share is P (50%), which is nearest to P at 2.23 Å and P at 2.23 Å.", "r²SCAN": 449.0, "HSE06": 468.0, "PBEsol": 437.0, "RPBE": 448.0}, {"member": "+1", "note": "In r²SCAN it lies in the gap between the host's phonon bands, from 255 to 329 cm⁻¹. It's mostly a motion of the atoms about the light ones.", "r²SCAN": 291.0, "HSE06": 302.0, "PBEsol": 284.0, "RPBE": 296.0}, {"member": "+2", "note": "In r²SCAN it lies 6% above the host's phonon bands, but so near them that the longest longitudinal optical waves, which the cell lacks, may reach it. The light atom with the largest share is P (49%), which is nearest to P at 2.25 Å and P at 2.25 Å.", "r²SCAN": 421.0, "HSE06": 441.0, "PBEsol": 408.0, "RPBE": 422.0}], "agreement": {"margin": 10.0, "all methods": {"on_each_member's_sign": {"agree": 3, "disagree": 0}, "on_each_pair's_order": {"agree": 3, "disagree": 0}}, "HSE06 against r²SCAN": {"on_each_member's_sign": {"agree": 3, "disagree": 0}, "on_each_pair's_order": {"agree": 3, "disagree": 0}, "mean_difference": 16.7, "mean_absolute_difference_as_percent_of_the_mean_size": 4.3, "mean_absolute_difference_in_changes_between_members_as_percent_of_their_mean_size": 5.7}, "PBEsol against r²SCAN": {"on_each_member's_sign": {"agree": 3, "disagree": 0}, "on_each_pair's_order": {"agree": 3, "disagree": 0}, "mean_difference": -10.7, "mean_absolute_difference_as_percent_of_the_mean_size": 2.8, "mean_absolute_difference_in_changes_between_members_as_percent_of_their_mean_size": 3.8}, "RPBE against r²SCAN": {"on_each_member's_sign": {"agree": 3, "disagree": 0}, "on_each_pair's_order": {"agree": 3, "disagree": 0}, "mean_difference": 1.67, "mean_absolute_difference_as_percent_of_the_mean_size": 0.6, "mean_absolute_difference_in_changes_between_members_as_percent_of_their_mean_size": 3.8}}}]}